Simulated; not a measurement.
{"formula": "Cu4SiP10", "space_group": "R3m", "property": "orbital make-up of the electronic states", "method": {"name": "r²SCAN, with Löwdin's projections of the states", "program": "our DFT code", "known_error": "In our tests on 61 crystals, our DFT code and VASP agreed within 0.05 eV on a centre and 1 point on a share nine times in ten, but another choice of orbitals often changes a share by 10 to 60% of itself, and typically moves a centre by 0.1 eV, or by 0.3 for an early metal's d and 0.7 for a metal's p."}, "notes": ["Our DFT code projects the states on free atoms' orbitals, made orthogonal by Löwdin's method, and our own script averages over energy, so counts and shares are approximate.", "A shell's centre is the mean energy of the middle 80% of its filled states, over all its element's atoms, and its marks are the means around their 10% and 90% points. Its count includes its share of the bonds, so a formally empty shell has one too.", "Energies are from the Fermi level, and states are counted down to −12 eV, or −17 for Si 3p and P 3p. A shell may have gaps between its marks, so its centre is a mean and needn't be a level. Weight in a distant band can pull a mark far out, and the centre too.", "Densities of states are of both spins, and are converged to about 5%, except beside narrow peaks and in dips. Those at the Fermi level are averaged over about 0.1 eV, so beside a steep edge they take in its tail.", "The rest of the states lies in shells that aren't named, such as most elements' outer s, or in no orbital, as between the atoms. Most metals' empty p shells aren't projected on, so their neighbours' counts and shares take in part of that weight."], "values": {"filled_shells": {"Cu 3d": {"electrons_per_atom": 9.7, "centre_eV": -3.29, "lower_mark_eV": -4.7, "upper_mark_eV": -2.0}, "Si 3p": {"electrons_per_atom": 2.6, "centre_eV": -4.42, "lower_mark_eV": -9.5, "upper_mark_eV": -1.9}, "P 3p": {"electrons_per_atom": 3.5, "centre_eV": -4.9, "lower_mark_eV": -10.4, "upper_mark_eV": -1.3}}, "states_at_the_fermi_level_per_eV_per_atom": 0.039, "mean_states_per_eV_per_atom_in_ranges_from_the_fermi_level": {"−1.5 to 0 eV": 0.35, "−0.3 to 0 eV": 0.058, "0 to 0.3 eV": 0.045, "0 to 1.5 eV": 0.17}, "shares_at_the_fermi_level_percent": {"P 3p": 50, "Cu 3d": 22, "Si 3p": 3, "the rest": 24}, "states_at_the_fermi_level_per_eV_per_atom_of_its_element": {"Cu 3d": 0.032, "Si 3p": 0.02, "P 3p": 0.03}}, "structure": {"cell": {"a": 7.048, "c": 17.418}, "sites": [["Cu", "3a", 0, 0, 0], ["Cu", "9b", 0.1313, 0.8687, 0.4697], ["Si", "3a", 0, 0, 0.5875], ["P", "3a", 0, 0, 0.1261], ["P", "9b", 0.1653, 0.8347, 0.8309], ["P", "9b", 0.1648, 0.8352, 0.3355], ["P", "9b", 0.1668, 0.8332, 0.9546]], "relaxed_in": "r²SCAN", "starting_structure": "a guess, made by putting other elements into another crystal's structure, and relaxing or resizing it with learned potentials"}, "ground_state": {"method": "r²SCAN", "program": "our DFT code", "energy_above_hull_meV_per_atom": 66, "magnetic_order": "none"}, "notes_on_the_results": {"notes": ["Within 1.5 eV of the Fermi level the density of states, per eV and atom and averaged over about 0.1 eV, is highest (0.69) at the lower end of that range. Within 1.5 eV of the Fermi level it is lowest (0.036) at +0.05 eV."]}, "run_times": {"this_property": ["Our DFT code, r²SCAN single point with density of states (15 atoms, 6×6×6 k-mesh, 12×12×12 k-mesh for the density of states): 45 s on 16 vCPUs (AMD EPYC)."]}}